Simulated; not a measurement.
{"subject": "Diffusion of C as an interstitial along the Σ5 (210)[001] symmetric tilt boundary of RuAl (CsCl type)", "series": ["Interstitials diffusing along the Σ5 (210)[001] symmetric tilt boundary of RuAl (CsCl type), in which the moving element changes", "Diffusion of C as an interstitial along grain boundaries of RuAl (CsCl type), in which the boundary changes"], "method": "Plane-wave PAW r²SCAN, at a cutoff of 450 eV, with no spin–orbit coupling, zero-point energy, tunnelling or entropy. The periodic cell has 204 sites and one defect, 8.9 Å from its images. Its size is fixed, as are the atoms at its second boundary, 11.6 Å away. The perfect crystal's cell has 128 sites, and meshes that are about as dense. A learned potential proposed the defect's forms and the hops between them, some of several atoms at once, within about 4.5 Å of the boundary. An optimiser of ours then relaxed on r²SCAN's forces the forms that might be lowest, and the forms and saddles of the lowest routes, aiming at 0.03 eV/Å, on 3 k-points and with a Gaussian smearing of 0.25 eV. Those runs had no spin. Hops in which atoms pass from site to site in a ring round the cell, or that take an antisite about half its width from the rest of the defect, were left out. Each relaxed hop was traced from end to end, in steps that move no atom by more than about 1 Å, so a short one may have no points but its ends and its top. No frequencies were calculated. Each energy is a single point on 20 k-points, with a search for lower electronic states, extrapolated from a smearing of 0.15 eV. There the program solves a few k-points and interpolates to the rest, and the search's trials take a coarser mesh. The other methods are such single points on r²SCAN's deciding structures, on 20 k-points, scaled to their own volume of RuAl: PBEsol (390 eV, lengths × 0.9975) and RPBE (390 eV, lengths × 1.0131). Lengths, charges and moments are r²SCAN's. A route is a chain of hops that carries C on without end, at least partly along the named direction, and its migration barrier is its highest point over that defect's lowest form. Each migration barrier counts from the lowest state in its own cell, so where the boundary binds the mover it can have a higher one than the crystal and still carry more.", "known_errors": "In random cases without a gap, a second search, twice as hard and on another potential, changed the easiest direction's value by 0.03 eV on average (2% of the mean value), and by over 0.1 eV in 4 of 32, and the other direction's by 0.02 eV on average (1% of the mean value), and by over 0.1 eV in 3 of 32. In tests, mostly of metals' grain boundaries, a new search in a cell of about twice the area changed the easiest direction's value by 0.15 eV on average (8% of the mean value), and by over 0.1 eV in 7 of 12, and the other direction's by 0.13 eV on average (6% of the mean value), and by over 0.1 eV in 3 of 11. One ordered boundary or interface at 0 K isn't a real one, which is more disordered and has many routes.", "lab_check": "Too few measurements could be compared to pass or fail our migration barriers in conducting compounds. The mean error of r²SCAN was 1.56 eV for 3 loosely measured activation energies of guests in films of TiN (205% of their size, with all of ours too high). Such measurements disagree widely, and a film may have open gaps between its grains.", "clean_boundary": {"method": "r²SCAN", "crystal": "CsCl type", "sigma": 5, "disorientation_deg": 36.87, "energy_J_m2": 1.198, "excess_volume_A": 0.22, "work_of_separation_J_m2": 3.83, "roomiest_hole_radius_A": 2.08, "roomiest_hole_radius_in_the_bulk_A": 1.67, "repeat_in_coincidence_cells": 2, "found_by": "A search of 1,671 trials on interatomic potentials, ranked by the learned PET-MAD, varied the grains' slide, the boundary's number of atoms and its repeat, at the crystal's composition. r²SCAN relaxed the lowest candidates, and this is the lowest of those that ended soundly, or the simplest that ties with it."}, "in_the_perfect_crystal": [{"defect": "C as an interstitial", "searched": {"PET-MAD": {"starts": 23, "forms": 2, "paths": 15}, "r²SCAN": {"forms": 2, "paths": 1}}, "forms": [{"form": "A", "C": {"neighbours_A": {"Al": [1.93, 1.93], "Ru": [2.02, 2.02, 2.02, 2.02]}, "next_atom_beyond_those_A": 3.36, "Voronoi_volume_A3": 7.9, "Bader_charge_e": -1.61}, "over_the_lowest_form_eV": {"r²SCAN": 0.0}}, {"form": "B", "C": {"neighbours_A": {"Ru": [1.78, 1.78], "Al": [2.2, 2.2, 2.2, 2.2]}, "next_atom_beyond_those_A": 3.33, "Voronoi_volume_A3": 8.6, "Bader_charge_e": -1.56}, "over_the_lowest_form_eV": {"r²SCAN": 1.31}}], "main_hops": [{"hop": 1, "between_forms": ["B", "A"], "atoms_that_move_A": [["C", 1.49]], "C_at_the_top": {"neighbours_A": {"Ru": [1.81, 1.81], "Al": [2.04, 2.04]}, "next_atom_beyond_those_A": 2.54, "Voronoi_volume_A3": 8.9, "Bader_charge_e": -1.43}, "top_over_its_two_ends_eV": {"r²SCAN": [0.4, 1.72]}, "top_over_the_lowest_form_eV": {"r²SCAN": 1.72}}], "lowest_route_in_any_direction": {"hops_in_a_repeat": 2, "repeat_A": 2.98, "highest_hop": 1, "migration_barrier_eV": {"r²SCAN": 1.72, "PBEsol": 1.73, "RPBE": 1.55}}}], "at_the_boundary": [{"defect": "C as an interstitial", "searched": {"PET-MAD": {"starts": 224, "forms": 77, "paths": 384}, "r²SCAN": {"forms": 12, "paths": 9, "further_tops_looked_at": 7}}, "forms": [{"form": "A", "C": {"height_A": 1.0, "neighbours_A": {"Ru": [1.9, 1.92, 2.04, 2.04], "Al": [2.3, 2.3]}, "next_atom_beyond_those_A": 3.19, "Voronoi_volume_A3": 9.1}, "over_the_lowest_form_eV": {"r²SCAN": 0.0}}, {"form": "B", "C": {"height_A": 0.31, "neighbours_A": {"Ru": [1.96, 1.96, 2.08, 2.22], "Al": [2.14, 2.14]}, "next_atom_beyond_those_A": 2.81, "Voronoi_volume_A3": 9.3}, "over_the_lowest_form_eV": {"r²SCAN": 0.16}}, {"form": "C", "C": {"height_A": 1.01, "neighbours_A": {"Ru": [1.86, 2.07, 2.07, 2.21, 2.22], "Al": [1.97]}, "next_atom_beyond_those_A": 2.95, "Voronoi_volume_A3": 8.8}, "over_the_lowest_form_eV": {"r²SCAN": 0.44}}, {"form": "D", "C": {"height_A": 0.26, "neighbours_A": {"Al": [2.14, 2.14, 2.22, 2.22, 2.39, 2.39], "Ru": [2.16, 2.24, 2.41]}, "next_atom_beyond_those_A": 3.38, "Voronoi_volume_A3": 8.9}, "over_the_lowest_form_eV": {"r²SCAN": 0.98}}, {"form": "E", "C": {"height_A": 1.73, "neighbours_A": {"Ru": [1.97, 2.05, 2.12], "Al": [2.1, 2.1, 2.36, 2.36]}, "next_atom_beyond_those_A": 3.0, "Voronoi_volume_A3": 9.2}, "over_the_lowest_form_eV": {"r²SCAN": 1.05}}, {"form": "F", "C": {"height_A": 0.76, "neighbours_A": {"Ru": [1.82, 1.86], "Al": [2.16, 2.16, 2.17, 2.17]}, "next_atom_beyond_those_A": 3.14, "Voronoi_volume_A3": 9.1}, "over_the_lowest_form_eV": {"r²SCAN": 1.77}}, {"form": "G", "C": {"height_A": 0.34, "neighbours_A": {"Ru": [1.88, 1.88, 2.04], "Al": [1.9, 1.9]}, "next_atom_beyond_those_A": 3.08, "Voronoi_volume_A3": 8.9}, "over_the_lowest_form_eV": {"r²SCAN": 2.11}}], "main_hops": [{"hop": 1, "between_forms": ["A", "C"], "atoms_that_move_A": [["C", 1.52]], "C_at_the_top": {"height_A": 0.92, "neighbours_A": {"Ru": [1.91, 1.91, 2.02], "Al": [2.05]}, "next_atom_beyond_those_A": 2.49, "Voronoi_volume_A3": 9.7}, "top_over_its_two_ends_eV": {"r²SCAN": [0.78, 0.34]}, "top_over_the_lowest_form_eV": {"r²SCAN": 0.78}}, {"hop": 2, "between_forms": ["A", "F"], "atoms_that_move_A": [["C", 1.93]], "C_at_the_top": {"height_A": 0.95, "neighbours_A": {"Ru": [1.87, 1.97], "Al": [2.08, 2.08, 2.35, 2.35]}, "next_atom_beyond_those_A": 2.66, "Voronoi_volume_A3": 9.6}, "top_over_its_two_ends_eV": {"r²SCAN": [1.83, 0.06]}, "top_over_the_lowest_form_eV": {"r²SCAN": 1.83}}, {"hop": 3, "between_forms": ["D", "G"], "atoms_that_move_A": [["C", 1.67]], "C_at_the_top": {"height_A": 0.34, "neighbours_A": {"Ru": [1.88, 1.88, 2.04], "Al": [1.9, 1.9]}, "next_atom_beyond_those_A": 3.08, "Voronoi_volume_A3": 8.9}, "top": "Its higher end, as no barrier was found between the two.", "top_over_its_two_ends_eV": {"r²SCAN": [1.12, 0.0]}, "top_over_the_lowest_form_eV": {"r²SCAN": 2.11}}, {"hop": 4, "between_forms": ["F", "G"], "atoms_that_move_A": [["C", 1.74]], "C_at_the_top": {"height_A": 0.1, "neighbours_A": {"Ru": [1.8, 1.86], "Al": [1.99, 1.99]}, "next_atom_beyond_those_A": 2.4, "Voronoi_volume_A3": 8.9}, "top_over_its_two_ends_eV": {"r²SCAN": [0.58, 0.25]}, "top_over_the_lowest_form_eV": {"r²SCAN": 2.36}}, {"hop": 5, "between_forms": ["B", "E"], "atoms_that_move_A": [["C", 4.12]], "C_at_the_top": {"height_A": 0.15, "neighbours_A": {"Ru": [1.86, 1.87, 2.27], "Al": [1.94, 1.94]}, "next_atom_beyond_those_A": 2.77, "Voronoi_volume_A3": 9.0}, "top_over_its_two_ends_eV": {"r²SCAN": [2.29, 1.4]}, "top_over_the_lowest_form_eV": {"r²SCAN": 2.45}}], "lowest_route_along_[001]": {"hops_in_a_repeat": 2, "repeat_A": {"[001]": 2.98, "[1-20]": 0.0}, "highest_hop": 1, "migration_barrier_eV": {"r²SCAN": 0.78, "PBEsol": 0.81, "RPBE": 0.74}}, "lowest_route_along_[1-20]": {"hops_in_a_repeat": 8, "repeat_A": {"[001]": 0.0, "[1-20]": 13.34}, "highest_hop": 5, "migration_barrier_eV": {"r²SCAN": 2.45, "PBEsol": 2.38, "RPBE": 2.17}}}], "result": {"in the perfect crystal": {"migration_barrier_eV": {"r²SCAN": 1.72, "PBEsol": 1.73, "RPBE": 1.55}}, "along [001]": {"migration_barrier_eV": {"r²SCAN": 0.78, "PBEsol": 0.81, "RPBE": 0.74}}, "along [1-20]": {"migration_barrier_eV": {"r²SCAN": 2.45, "PBEsol": 2.38, "RPBE": 2.17}}, "segregation_energy_eV_negative_if_bound": {"r²SCAN": -0.61, "PBEsol": -0.67, "RPBE": -0.63}, "easiest_top_over_the_lowest_state_in_the_perfect_crystal_eV": {"r²SCAN": 0.18, "PBEsol": 0.13, "RPBE": 0.11}, "easiest_direction_less_the_perfect_crystal_eV": {"r²SCAN": -0.93, "PBEsol": -0.92, "RPBE": -0.81}, "agreement": "The methods agree on the sign. In r²SCAN, PBEsol and RPBE the migration barrier is lower along the boundary. They span 0.12 eV, or 13% of the largest.", "with_the_segregation_energy_counted": {"about": "That difference plus the segregation energy is the change in the activation energy of the flux that this defect carries, while it's dilute and in equilibrium with the perfect crystal. A strongly bound one soon fills its sites, and then gains less. Another defect may carry more.", "easiest_direction_less_the_perfect_crystal_eV": {"r²SCAN": -1.54, "PBEsol": -1.59, "RPBE": -1.44}, "agreement": "The methods agree on the sign. In r²SCAN, PBEsol and RPBE that flux has a lower activation energy along the boundary. They span 0.15 eV, or 9% of the largest."}, "log10_rates": {"about": "The common logarithm of (kT/h) exp(−E/kT), per second, with that migration barrier as E. The prefactor is assumed, and entropies and correlation are left out, so it may be off by a few powers of ten. It's for a defect that is already there.", "at_100_C": {"easiest direction": {"r²SCAN": 2.4, "PBEsol": 2.0, "RPBE": 2.9, "spread": 0.9}, "perfect crystal": {"r²SCAN": -10.3, "PBEsol": -10.5, "RPBE": -8.0, "spread": 2.5}}, "at_400_C": {"easiest direction": {"r²SCAN": 7.3, "PBEsol": 7.1, "RPBE": 7.6, "spread": 0.5}, "perfect crystal": {"r²SCAN": 0.3, "PBEsol": 0.2, "RPBE": 1.5, "spread": 1.3}}}}, "structures": {"of": "C as an interstitial, at the boundary, relaxed in r²SCAN", "cell_A": [[8.9491, 0.0, 0.0], [0.0, 13.3405, 0.0], [0.0, 0.0, 23.1187]], "boundary_at_z_A": 11.56, "symbols": "Ru Al Al Ru Al Al Ru Al Ru Ru Al Ru Ru Al Al Ru Al Al Ru Al Ru Ru Al Ru Ru Al Al Ru Al Al Ru Al Ru Ru Al Ru Ru Al Al Ru Ru Al Al Ru Ru Al Al Ru Ru Al Al Ru Ru Al Al Ru Ru Al Al Ru Ru Al Ru Ru Al Al Ru Al Al Ru Ru Al Al Ru Ru Al Al Ru Ru Al Al Ru Ru Al Al Ru Ru Al Al Ru Ru Al Ru Al Al Ru Ru Al Al Ru Ru Al Al Ru Ru Al Al Ru Ru Al Al Ru Ru Al Al Ru Ru Al Ru Ru Al Al Ru Al Al Ru Ru Al Al Ru Ru Al Al Ru Ru Al Al Ru Ru Al Al Ru Ru Al Al Ru Ru Al Ru Al Al Ru Ru Al Al Ru Ru Al Al Ru Ru Al Al Ru Ru Al Al Ru Ru Al Al Ru Ru Al Ru Ru Al Al Ru Al Al Ru Ru Al Al Ru Ru Al Al Ru Ru Al Al Ru Ru Al Al Ru Ru Al Al Ru Ru Al C", "lowest_form_A": [[0.0, 10.87, 0.19], [1.49, 8.79, 0.24], [1.49, 2.02, 0.32], [0.0, 4.01, 0.53], [1.49, 5.8, 1.63], [1.49, 12.46, 1.63], [0.0, 7.88, 1.98], [1.49, 3.63, 21.25], [0.0, 8.16, 21.51], [0.0, 1.5, 21.61], [1.49, 12.79, 22.15], [1.49, 6.19, 22.34], [2.98, 10.87, 0.19], [4.47, 8.79, 0.24], [4.47, 2.02, 0.32], [2.98, 4.01, 0.53], [4.47, 5.8, 1.63], [4.47, 12.46, 1.63], [2.98, 7.88, 1.98], [4.47, 3.63, 21.25], [2.98, 8.16, 21.51], [2.98, 1.5, 21.61], [4.47, 12.79, 22.15], [4.47, 6.19, 22.34], [5.97, 10.87, 0.19], [7.46, 8.79, 0.24], [7.46, 2.02, 0.32], [5.97, 4.01, 0.53], [7.46, 5.8, 1.63], [7.46, 12.46, 1.63], [5.97, 7.88, 1.98], [7.46, 3.63, 21.25], [5.97, 8.16, 21.51], [5.97, 1.5, 21.61], [7.46, 12.79, 22.15], [7.46, 6.19, 22.34], [0.0, 1.16, 2.05], [1.49, 3.21, 2.71], [1.49, 9.86, 2.74], [0.0, 11.79, 3.46], [0.0, 5.16, 3.46], [1.5, 7.2, 4.05], [1.49, 0.48, 4.09], [0.0, 2.48, 4.7], [0.0, 9.16, 4.72], [1.49, 4.44, 5.44], [1.49, 11.1, 5.51], [0.0, 6.49, 6.02], [0.0, 13.12, 6.07], [1.49, 1.8, 6.69], [1.5, 8.49, 6.69], [0.0, 3.77, 7.42], [0.0, 10.41, 7.53], [1.5, 5.79, 7.94], [1.49, 12.46, 8.04], [0.0, 1.14, 8.72], [0.0, 7.72, 8.74], [1.47, 3.07, 9.45], [1.52, 9.74, 9.6], [0.0, 5.16, 9.94], [0.0, 11.83, 10.08], [1.5, 0.54, 10.6], [1.61, 7.1, 10.89], [0.0, 2.46, 11.75], [1.48, 4.54, 11.79], [1.51, 11.34, 11.9], [-0.0, 9.34, 12.16], [1.53, 7.56, 13.26], [1.49, 0.89, 13.2], [0.0, 5.47, 13.55], [0.0, 12.17, 13.63], [1.53, 10.15, 14.32], [1.49, 3.49, 14.3], [0.0, 1.56, 15.03], [0.0, 8.2, 15.05], [1.49, 6.15, 15.63], [1.49, 12.86, 15.67], [0.0, 10.87, 16.28], [0.0, 4.18, 16.28], [1.49, 8.9, 17.03], [1.49, 2.24, 17.09], [0.0, 6.84, 17.62], [0.0, 0.22, 17.65], [1.49, 11.53, 18.27], [1.49, 4.85, 18.26], [0.0, 9.55, 19.01], [0.0, 2.95, 19.11], [1.49, 7.52, 19.53], [1.49, 0.87, 19.6], [0.0, 12.18, 20.29], [0.0, 5.55, 20.36], [1.49, 10.26, 21.03], [2.98, 1.16, 2.05], [4.47, 3.21, 2.71], [4.47, 9.86, 2.74], [2.98, 11.79, 3.46], [2.98, 5.16, 3.46], [4.47, 7.2, 4.05], [4.47, 0.48, 4.09], [2.98, 2.48, 4.7], [2.98, 9.16, 4.72], [4.47, 4.45, 5.44], [4.47, 11.11, 5.5], [2.98, 6.5, 6.04], [2.98, 13.12, 6.07], [4.47, 1.8, 6.69], [4.47, 8.48, 6.7], [2.99, 3.77, 7.42], [3.0, 10.39, 7.53], [4.47, 5.8, 7.95], [4.47, 12.48, 8.03], [2.98, 1.15, 8.72], [3.0, 7.77, 8.81], [4.47, 3.05, 9.45], [4.47, 9.71, 9.7], [2.99, 5.14, 9.92], [2.98, 11.83, 10.04], [4.47, 0.54, 10.59], [4.47, 7.11, 10.79], [2.98, 2.46, 11.74], [4.47, 4.53, 11.79], [4.47, 11.36, 11.89], [3.01, 9.38, 12.14], [4.47, 7.56, 13.19], [4.47, 0.9, 13.19], [2.98, 5.48, 13.52], [2.98, 12.2, 13.63], [4.47, 10.15, 14.29], [4.47, 3.5, 14.3], [2.98, 1.56, 15.03], [3.0, 8.19, 15.06], [4.47, 6.14, 15.62], [4.47, 12.87, 15.67], [2.99, 10.87, 16.29], [2.98, 4.18, 16.28], [4.47, 8.9, 17.04], [4.47, 2.24, 17.08], [2.98, 6.84, 17.62], [2.98, 0.22, 17.65], [4.47, 11.53, 18.28], [4.47, 4.85, 18.26], [2.98, 9.55, 19.01], [2.98, 2.95, 19.11], [4.47, 7.52, 19.53], [4.47, 0.87, 19.6], [2.98, 12.18, 20.29], [2.98, 5.55, 20.37], [4.47, 10.26, 21.03], [5.97, 1.16, 2.05], [7.46, 3.21, 2.71], [7.46, 9.86, 2.73], [5.97, 11.79, 3.46], [5.97, 5.16, 3.46], [7.45, 7.2, 4.05], [7.46, 0.48, 4.09], [5.97, 2.48, 4.7], [5.97, 9.16, 4.72], [7.46, 4.44, 5.44], [7.46, 11.1, 5.51], [5.97, 6.5, 6.04], [5.97, 13.12, 6.07], [7.46, 1.8, 6.69], [7.45, 8.49, 6.69], [5.96, 3.77, 7.42], [5.95, 10.39, 7.53], [7.45, 5.79, 7.94], [7.46, 12.46, 8.04], [5.97, 1.15, 8.72], [5.95, 7.77, 8.81], [7.48, 3.07, 9.45], [7.43, 9.74, 9.6], [5.96, 5.14, 9.92], [5.96, 11.83, 10.04], [7.45, 0.54, 10.6], [7.34, 7.1, 10.89], [5.97, 2.46, 11.74], [7.47, 4.54, 11.79], [7.44, 11.34, 11.9], [5.94, 9.38, 12.13], [7.42, 7.56, 13.26], [7.46, 0.89, 13.2], [5.97, 5.48, 13.52], [5.96, 12.2, 13.63], [7.42, 10.15, 14.32], [7.46, 3.49, 14.3], [5.97, 1.56, 15.03], [5.95, 8.19, 15.06], [7.46, 6.15, 15.63], [7.46, 12.86, 15.67], [5.96, 10.87, 16.29], [5.97, 4.18, 16.28], [7.46, 8.9, 17.03], [7.46, 2.24, 17.09], [5.96, 6.84, 17.62], [5.97, 0.22, 17.65], [7.46, 11.53, 18.27], [7.46, 4.85, 18.26], [5.97, 9.55, 19.01], [5.97, 2.95, 19.11], [7.46, 7.52, 19.53], [7.46, 0.87, 19.6], [5.97, 12.18, 20.29], [5.97, 5.55, 20.37], [7.46, 10.26, 21.03], [0.0, 8.31, 10.56]], "top_of_the_easiest_route_A": [[0.0, 10.87, 0.19], [1.49, 8.79, 0.24], [1.49, 2.02, 0.32], [0.0, 4.01, 0.53], [1.49, 5.8, 1.63], [1.49, 12.46, 1.63], [0.0, 7.88, 1.98], [1.49, 3.63, 21.25], [0.0, 8.16, 21.51], [0.0, 1.5, 21.61], [1.49, 12.79, 22.15], [1.49, 6.19, 22.34], [2.98, 10.87, 0.19], [4.47, 8.79, 0.24], [4.47, 2.02, 0.32], [2.98, 4.01, 0.53], [4.47, 5.8, 1.63], [4.47, 12.46, 1.63], [2.98, 7.88, 1.98], [4.47, 3.63, 21.25], [2.98, 8.16, 21.51], [2.98, 1.5, 21.61], [4.47, 12.79, 22.15], [4.47, 6.19, 22.34], [5.97, 10.87, 0.19], [7.46, 8.79, 0.24], [7.46, 2.02, 0.32], [5.97, 4.01, 0.53], [7.46, 5.8, 1.63], [7.46, 12.46, 1.63], [5.97, 7.88, 1.98], [7.46, 3.63, 21.25], [5.97, 8.16, 21.51], [5.97, 1.5, 21.61], [7.46, 12.79, 22.15], [7.46, 6.19, 22.34], [0.0, 1.16, 2.05], [1.5, 3.22, 2.71], [1.5, 9.85, 2.75], [0.0, 11.79, 3.45], [0.0, 5.17, 3.46], [1.5, 7.2, 4.06], [1.5, 0.49, 4.09], [0.01, 2.49, 4.69], [0.01, 9.15, 4.74], [1.5, 4.45, 5.44], [1.5, 11.11, 5.49], [0.02, 6.5, 6.06], [0.0, 13.13, 6.06], [1.5, 1.81, 6.69], [1.52, 8.49, 6.74], [0.02, 3.78, 7.42], [-0.01, 10.42, 7.49], [1.51, 5.82, 7.98], [1.5, 12.47, 8.02], [0.0, 1.13, 8.7], [0.11, 7.79, 8.9], [1.49, 3.03, 9.43], [1.58, 9.94, 9.36], [0.01, 5.1, 9.95], [-0.02, 11.86, 10.07], [1.5, 0.54, 10.58], [1.61, 6.87, 11.02], [-0.01, 2.4, 11.71], [1.49, 4.4, 11.81], [1.49, 11.34, 11.88], [-0.03, 9.34, 12.17], [1.49, 7.53, 13.3], [1.48, 0.87, 13.19], [0.0, 5.45, 13.54], [-0.02, 12.15, 13.62], [1.47, 10.14, 14.3], [1.48, 3.48, 14.34], [-0.01, 1.54, 15.02], [-0.03, 8.19, 15.05], [1.48, 6.13, 15.64], [1.47, 12.84, 15.66], [-0.02, 10.86, 16.29], [-0.01, 4.17, 16.29], [1.47, 8.89, 17.03], [1.48, 2.23, 17.08], [-0.01, 6.84, 17.62], [-0.01, 0.21, 17.64], [1.48, 11.52, 18.27], [1.48, 4.85, 18.27], [-0.01, 9.54, 19.01], [-0.01, 2.94, 19.11], [1.49, 7.52, 19.53], [1.49, 0.86, 19.6], [-0.0, 12.18, 20.29], [-0.0, 5.55, 20.36], [1.49, 10.26, 21.03], [2.98, 1.17, 2.05], [4.48, 3.22, 2.71], [4.48, 9.85, 2.75], [2.99, 11.79, 3.45], [2.99, 5.17, 3.47], [4.48, 7.2, 4.07], [4.48, 0.49, 4.08], [2.99, 2.49, 4.69], [3.0, 9.16, 4.73], [4.49, 4.46, 5.44], [4.51, 11.12, 5.47], [2.99, 6.5, 6.06], [2.99, 13.13, 6.06], [4.48, 1.81, 6.68], [4.49, 8.46, 6.74], [3.0, 3.78, 7.42], [3.04, 10.43, 7.45], [4.49, 5.83, 7.97], [4.49, 12.47, 8.02], [3.0, 1.14, 8.7], [3.02, 7.77, 8.92], [4.5, 3.03, 9.44], [4.5, 9.73, 9.63], [3.02, 5.07, 9.91], [2.99, 11.87, 10.05], [4.5, 0.53, 10.58], [4.54, 7.02, 10.84], [2.99, 2.4, 11.71], [4.47, 4.49, 11.79], [4.45, 11.29, 11.88], [2.87, 9.27, 11.78], [4.42, 7.57, 13.18], [4.47, 0.88, 13.19], [2.96, 5.45, 13.52], [2.97, 12.16, 13.62], [4.47, 10.13, 14.3], [4.47, 3.48, 14.32], [2.97, 1.54, 15.02], [2.98, 8.19, 15.06], [4.46, 6.13, 15.61], [4.46, 12.85, 15.66], [2.97, 10.85, 16.27], [2.98, 4.17, 16.29], [4.47, 8.89, 17.04], [4.47, 2.23, 17.08], [2.98, 6.84, 17.61], [2.97, 0.21, 17.64], [4.46, 11.53, 18.28], [4.47, 4.85, 18.27], [2.97, 9.54, 19.01], [2.98, 2.94, 19.11], [4.47, 7.52, 19.53], [4.47, 0.86, 19.6], [2.98, 12.18, 20.29], [2.98, 5.55, 20.36], [4.47, 10.26, 21.03], [5.97, 1.17, 2.05], [7.46, 3.22, 2.71], [7.46, 9.85, 2.75], [5.97, 11.79, 3.44], [5.97, 5.17, 3.47], [7.46, 7.2, 4.06], [7.46, 0.49, 4.08], [5.97, 2.49, 4.7], [5.98, 9.15, 4.74], [7.47, 4.46, 5.45], [7.45, 11.11, 5.48], [5.98, 6.5, 6.07], [5.98, 13.13, 6.06], [7.47, 1.82, 6.68], [7.48, 8.47, 6.74], [5.98, 3.79, 7.43], [5.98, 10.39, 7.52], [7.49, 5.81, 7.98], [7.46, 12.46, 8.02], [5.98, 1.14, 8.7], [6.0, 7.77, 8.87], [7.48, 3.04, 9.44], [7.46, 9.74, 9.62], [6.0, 5.11, 9.93], [5.96, 11.83, 10.05], [7.44, 0.54, 10.59], [7.43, 7.06, 10.86], [5.97, 2.44, 11.73], [7.47, 4.5, 11.8], [7.42, 11.32, 11.9], [5.93, 9.34, 12.09], [7.41, 7.54, 13.22], [7.44, 0.87, 13.19], [5.95, 5.46, 13.52], [5.94, 12.17, 13.62], [7.39, 10.14, 14.34], [7.44, 3.49, 14.32], [5.96, 1.54, 15.02], [5.92, 8.17, 15.04], [7.44, 6.14, 15.62], [7.44, 12.85, 15.66], [5.94, 10.86, 16.3], [5.96, 4.17, 16.29], [7.43, 8.88, 17.03], [7.45, 2.23, 17.08], [5.96, 6.83, 17.62], [5.96, 0.21, 17.65], [7.45, 11.53, 18.27], [7.45, 4.85, 18.27], [5.96, 9.55, 19.02], [5.96, 2.94, 19.12], [7.45, 7.52, 19.53], [7.45, 0.86, 19.6], [5.96, 12.18, 20.29], [5.96, 5.55, 20.37], [7.46, 10.26, 21.03], [0.78, 8.55, 10.64]]}, "run_times": ["search for forms and paths on the learned potential PET-MAD (205 atoms): 6,787 s on 16 vCPUs (AMD EPYC).", "r²SCAN relaxations of forms, paths and saddles in the DFT code, 28 runs (129 to 205 atoms): 161 to 3,055 s each on 8 vCPUs (AMD EPYC, Intel Xeon).", "search for forms and paths on the learned potential PET-MAD, 10 runs (129 to 205 atoms): 3 to 668 s each on 8 vCPUs (AMD EPYC, Intel Xeon).", "r²SCAN single point, with a search for lower electronic states, in the DFT code, 14 runs (129 to 205 atoms): 39 to 67 s each on one H100.", "PBEsol stresses of the perfect crystal, for its lattice, in the DFT code (2 atoms): 5 s on 16 vCPUs (AMD EPYC).", "PBEsol single point, with a search for lower electronic states, in the DFT code, 6 runs (128 to 205 atoms): 20 to 27 s each on one H100.", "RPBE stresses of the perfect crystal, for its lattice, in the DFT code (2 atoms): 5 s on 16 vCPUs (AMD EPYC).", "RPBE single point, with a search for lower electronic states, in the DFT code, 5 runs (129 to 205 atoms): 24 to 29 s each on one H100.", "r²SCAN single point, with a search for lower electronic states, in the DFT code, 2 runs (128 to 204 atoms): 28 to 44 s each on one H200.", "PBEsol single point, with a search for lower electronic states, in the DFT code (204 atoms): 991 s on 16 vCPUs (Intel Xeon).", "RPBE single point, with a search for lower electronic states, in the DFT code (204 atoms): 369 s on 16 vCPUs (Intel Xeon).", "RPBE single point, with a search for lower electronic states, in the DFT code (128 atoms): 21 s on one H200."]}